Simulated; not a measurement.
{"material": "amorphous Si₈₂Mg₁₈ oxide", "family": "silicate, aluminate and oxynitride glasses", "design": {"Al": 0, "Mg": 18, "Sr": 0, "La": 0, "Y": 0, "Sc": 0, "Ta": 0, "Ti": 0, "nitrogen": 0}, "nominal_atomic_percent": {"Si": 29.08, "Mg": 6.38, "O": 64.54}, "method": "One small cell of this glass, which a learned potential quenched from the melt. r²SCAN in the DFT code relaxed the atoms without spin, in a cell whose volume the potential had set, and HSE06 was run on the result. A gap lies between a cell's highest filled and lowest empty levels at Γ, so tail and defect states count. The formation energy is from the elements' crystals and O₂ and N₂ molecules, with no correction. The quench is many orders of magnitude faster than any real melt's, and the glass has no hydrogen or pores, so a deposited film may be denser or lighter. This composition may crystallise or unmix when it is really melted.", "check_against_measurements": "None of these values has been checked against measurements.", "atoms_in_the_cell": {"Mg": 5, "O": 51, "Si": 23}, "shows_crystalline_order": false, "formation_energy_ev_per_atom": -2.92, "r2scan_gap_ev": 5.051, "hse06_gap_ev": 6.15, "relaxation": {"converged": true, "steps": 6, "energy_change_ev": -0.086, "largest_force_left_ev_per_angstrom": 0.048}, "structure_from_the_learned_potential": {"cubic_cell_side_angstrom": 10.512, "positions_angstrom": {"Mg": [[8.717, 1.751, 8.1], [0.563, 1.505, 6.612], [5.453, 8.041, 3.003], [5.989, 1.263, 8.051], [3.329, 1.259, 5.687]], "O": [[5.957, 8.696, 7.284], [6.968, 9.931, 1.111], [4.855, 7.072, 9.805], [8.029, 5.384, 9.137], [8.524, 5.266, 1.977], [4.541, 9.237, 0.755], [4.55, 0.427, 6.947], [7.3, 3.066, 5.662], [4.272, 7.056, 4.016], [0.792, 1.831, 0.58], [7.742, 0.046, 7.648], [0.068, 1.189, 8.532], [3.575, 8.625, 6.116], [2.481, 7.797, 0.195], [9.594, 2.714, 6.566], [9.205, 2.634, 2.023], [8.08, 8.836, 5.618], [3.682, 9.096, 8.673], [3.136, 0.708, 3.668], [2.003, 4.796, 8.135], [10.358, 6.195, 8.488], [8.746, 5.291, 6.57], [1.836, 7.038, 5.004], [5.21, 4.373, 5.102], [0.552, 1.028, 3.03], [8.589, 7.915, 1.215], [6.921, 3.529, 3.122], [5.753, 4.619, 10.161], [1.497, 9.099, 3.309], [5.199, 1.894, 4.373], [9.994, 7.572, 4.09], [4.261, 3.574, 7.475], [6.211, 6.556, 1.473], [5.018, 1.105, 1.803], [7.125, 2.875, 8.55], [5.462, 9.811, 3.658], [9.233, 4.112, 4.256], [1.413, 0.286, 5.427], [2.149, 2.617, 6.481], [7.476, 7.3, 3.48], [10.508, 3.637, 9.364], [1.431, 6.666, 2.396], [3.711, 5.678, 1.17], [8.594, 9.625, 3.211], [3.83, 6.057, 6.464], [1.284, 5.481, 0.105], [2.375, 2.426, 9.092], [5.543, 0.67, 9.748], [6.12, 5.182, 7.545], [8.329, 7.738, 7.862], [9.502, 0.091, 1.052]], "Si": [[4.864, 4.857, 6.616], [8.502, 3.858, 2.822], [7.785, 6.692, 1.953], [2.232, 6.405, 1.013], [6.157, 3.211, 4.519], [1.071, 7.57, 3.701], [8.763, 3.841, 5.8], [1.592, 0.102, 3.853], [0.764, 5.07, 9.158], [8.431, 9.531, 1.593], [3.437, 7.19, 5.345], [8.822, 6.191, 7.96], [8.576, 8.342, 4.196], [2.681, 3.367, 7.788], [0.808, 2.203, 9.537], [4.772, 0.664, 3.329], [6.747, 4.419, 8.86], [5.537, 0.06, 0.652], [10.237, 1.405, 1.703], [5.129, 5.906, 0.386], [7.555, 9.013, 7.157], [4.461, 9.342, 7.252], [3.868, 8.347, 10.069]]}}, "structure_relaxed_by_dft": {"cubic_cell_side_angstrom": 10.512, "positions_angstrom": {"Mg": [[8.701, 1.724, 8.111], [0.528, 1.488, 6.599], [5.501, 8.043, 3.1], [5.967, 1.256, 8.054], [3.268, 1.201, 5.712]], "O": [[5.96, 8.681, 7.203], [6.933, 9.879, 1.186], [4.903, 7.093, 9.82], [8.011, 5.372, 9.147], [8.553, 5.265, 1.98], [4.514, 9.277, 0.736], [4.55, 0.421, 6.942], [7.264, 3.112, 5.66], [4.25, 7.046, 4.003], [0.78, 1.846, 0.583], [7.738, 0.028, 7.631], [0.049, 1.195, 8.542], [3.574, 8.659, 6.057], [2.507, 7.796, 0.164], [9.556, 2.699, 6.572], [9.204, 2.636, 2.053], [8.135, 8.797, 5.621], [3.727, 9.086, 8.644], [3.15, 0.677, 3.697], [1.968, 4.806, 8.095], [10.337, 6.218, 8.515], [8.741, 5.285, 6.597], [1.833, 7.031, 5.009], [5.16, 4.391, 5.081], [0.56, 1.015, 3.02], [8.61, 7.914, 1.223], [6.913, 3.559, 3.121], [5.743, 4.611, 10.155], [1.513, 9.087, 3.298], [5.207, 1.902, 4.373], [10.016, 7.537, 4.047], [4.226, 3.598, 7.464], [6.238, 6.548, 1.479], [5.037, 1.102, 1.821], [7.112, 2.873, 8.541], [5.463, 9.816, 3.732], [9.221, 4.114, 4.276], [1.389, 0.264, 5.413], [2.124, 2.587, 6.482], [7.49, 7.312, 3.475], [0.002, 3.646, 9.354], [1.474, 6.664, 2.384], [3.738, 5.7, 1.168], [8.638, 9.622, 3.221], [3.844, 6.104, 6.48], [1.32, 5.476, 0.093], [2.359, 2.444, 9.09], [5.627, 0.687, 9.769], [6.118, 5.181, 7.529], [8.297, 7.729, 7.886], [9.446, 0.13, 1.047]], "Si": [[4.842, 4.867, 6.605], [8.502, 3.867, 2.842], [7.807, 6.69, 1.952], [2.26, 6.417, 0.993], [6.131, 3.235, 4.511], [1.098, 7.561, 3.685], [8.74, 3.842, 5.819], [1.601, 0.085, 3.843], [0.762, 5.077, 9.15], [8.421, 9.53, 1.612], [3.43, 7.198, 5.333], [8.809, 6.191, 7.981], [8.617, 8.328, 4.191], [2.649, 3.371, 7.774], [0.802, 2.212, 9.532], [4.784, 0.657, 3.348], [6.73, 4.413, 8.848], [5.54, 0.062, 0.665], [10.233, 1.409, 1.706], [5.15, 5.915, 0.384], [7.554, 9.0, 7.143], [4.471, 9.334, 7.211], [3.898, 8.359, 10.055]]}}, "run_times": ["a learned potential's quench at 7 K/ps in LAMMPS, 4 melts to a run, 4 runs (398 to 401 atoms): 4,065 to 4,146 s each on 4 vCPUs (AMD EPYC).", "a learned potential's quench of 6 small cells in LAMMPS (79 atoms): 232 s on 4 vCPUs (AMD EPYC).", "r²SCAN relaxation, 6 runs (79 atoms): 32 to 89 s each on 16 vCPUs (Intel Xeon).", "r²SCAN single point, 6 runs (79 atoms): 9 to 13 s each on 16 vCPUs (Intel Xeon).", "HSE06 single point, 6 runs (79 atoms): 25 to 46 s each on 16 vCPUs (Intel Xeon)."]}